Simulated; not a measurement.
{"formula": "Cs6Si2OS6", "space_group": "P2_1/c", "property": "orbital make-up of the electronic states", "method": {"name": "r²SCAN+rVV10, with Löwdin's projections of the states", "program": "our DFT code", "known_error": "In our tests on 61 crystals, our DFT code and VASP agreed within 0.05 eV on a centre and 1 point on a share nine times in ten, but another choice of orbitals often changes a share by 10 to 60% of itself, and typically moves a centre by 0.1 eV, or by 0.3 for an early metal's d and 0.7 for a metal's p."}, "notes": ["Our DFT code projects the states on free atoms' orbitals, made orthogonal by Löwdin's method, and our own script averages over energy, so counts and shares are approximate.", "A shell's centre is the mean energy of the middle 80% of its filled states, over all its element's atoms, and its marks are the means around their 10% and 90% points. Its count includes its share of the bonds, so a formally empty shell has one too.", "Energies are from the valence-band top, and states are counted down to −12 eV, or −17 for Cs 5p. A shell may have gaps between its marks, so its centre is a mean and needn't be a level. Weight in a distant band can pull a mark far out, and the centre too.", "The shares of the highest filled and the lowest empty state are means over any states that are degenerate with them. Those within 0.3 eV can differ, since a flatter band nearby can outweigh that state.", "The empty d shell of Cs isn't projected on, so the other atoms' shares take in part of that weight.", "These states are calculated without spin–orbit coupling, which would split Cs 5p.", "The remaining notes are on the crystal's structure and ground state.", "The gap in r²SCAN+rVV10 is typically 20 to 30% too narrow, by our tests."], "caution": "Some of these results are doubtful; see the notes after them.", "structure": {"cell": {"a": 9.161, "b": 12.497, "c": 8.968, "beta": 111.08}, "sites": [["Cs", "4e", 0.0543, 0.2213, 0.6998], ["Cs", "4e", 0.2685, 0.5602, 0.2687], ["Cs", "4e", 0.4951, 0.1719, 0.4957], ["Si", "4e", 0.1748, 0.5105, 0.6396], ["O", "2a", 0, 0, 0], ["S", "4e", 0.1566, 0.0176, 0.3664], ["S", "4e", 0.2508, 0.6692, 0.6217], ["S", "4e", 0.3176, 0.1079, 0.089]], "relaxed_in": "r²SCAN+rVV10", "starting_structure": "a guess, made by putting other elements into another crystal's structure, and relaxing or resizing it with learned potentials"}, "values": {"filled_shells": {"Cs 5p": {"electrons_per_atom": 6.0, "centre_eV": -7.78, "lower_mark_eV": -8.3, "upper_mark_eV": -7.5}, "Si 3p": {"electrons_per_atom": 1.9, "centre_eV": -6.07, "lower_mark_eV": -11.4, "upper_mark_eV": -1.9}, "O 2p": {"electrons_per_atom": 5.1, "centre_eV": -4.35, "lower_mark_eV": -8.5, "upper_mark_eV": -1.4}, "S 3p": {"electrons_per_atom": 5.0, "centre_eV": -1.11, "lower_mark_eV": -3.8, "upper_mark_eV": -0.1}}, "shares_within_0.3_eV_of_the_valence_band_top_percent": {"S 3p": 93, "O 2p": 2, "the rest": 5}, "shares_within_0.3_eV_of_the_conduction_band_bottom_percent": {"S 3p": 5, "Si 3p": 3, "the rest": 92}, "shares_of_the_highest_filled_state_percent": {"S 3p": 90, "O 2p": 5, "the rest": 4}, "shares_of_the_lowest_empty_state_percent": {"S 3p": 2, "Si 3p": 1, "the rest": 96}}, "ground_state": {"method": "r²SCAN+rVV10", "program": "our DFT code", "energy_above_hull_meV_per_atom": 0, "magnetic_order": "none"}, "notes_on_the_results": {"notes": ["What a shell has below the lowest energy that is counted, as in the 2s bands of N, O and F, is left out, so its count can be short. That limit may run through a band here, so the marks and centres of Si 3p may depend on it.", "The highest energy at which Cs 5p holds most of the states is −7.36 eV, and the next band begins 2.40 eV above that.", "The rest of the states lies in shells that aren't named, such as most elements' outer s, or in no orbital, as between the atoms. At the conduction-band bottom it is so large that the named shells are a poor description. Most metals' empty p shells aren't projected on, so their neighbours' counts and shares take in part of that weight."]}, "run_times": {"this_property": ["Our DFT code, r²SCAN+rVV10 single point with density of states (30 atoms, 3×3×3 k-mesh, 245-point k-mesh for the density of states): 4.2 min on 16 vCPUs (Intel Xeon)."]}}